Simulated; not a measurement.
{"subject": "Segregation of Ag to the Σ5 (210)[001] symmetric tilt boundary of Rh (fcc)", "series": ["Guests at the Σ5 (210)[001] symmetric tilt boundary of Rh (fcc), in which the guest changes", "Ag at the grain boundaries of Rh (fcc), in which the boundary changes", "Ag at the Σ5 (210)[001] symmetric tilt boundary of fcc metals, in which the host changes"], "method": "Plane-wave PAW r²SCAN, at a cutoff of 450 eV, with no spin–orbit coupling, zero-point energy or entropy. The periodic cell has 150 sites and one guest for every 0.81 nm² of the boundary, 8.5 Å from its images. Its size is fixed, and its second boundary, whose atoms are held, is 13.1 Å away. The learned potential PET-MAD proposed forms at the boundary from 24 starts. r²SCAN relaxed 7 of those forms, mostly the likeliest to be lowest. The perfect crystal, in a cell of 108 sites, was searched likewise. The starts had the guest both on sites and in holes, and an atom that it replaces goes to the perfect crystal. A guest beside a vacancy wasn't tried, and a large one may lie lower there. Relaxations ran to 0.015 eV/Å, looser than the program's default, on 5 k-points with a Gaussian smearing of 0.25 eV. Each energy is a single point on 25 k-points, at a smearing of 0.15 eV, with a search for lower electronic states, extrapolated to no smearing. In those the program solves a few k-points and interpolates to the rest, which isn't its default, and the search's trials take a coarser mesh. The other cells' meshes are about as dense. The other methods are such single points on r²SCAN's lowest structures, scaled to their own volume of Rh: PBEsol (360 eV, lengths × 0.9943) and RPBE (360 eV, lengths × 1.0142). Neighbours are an element's atoms up to 1.25 times as far as its nearest. A segregation energy is a form's energy less that of the guest's lowest form in the perfect crystal, so a negative one means that the boundary binds it. Whether the guest would dissolve or precipitate isn't tested.", "known_errors": "In our tests on 14 cases in metals, twice the area moved the lowest segregation energy by 0.04 eV on average (6% of the mean size, and at most 0.20 eV), and the change in the work of separation by 0.05 eV on average (5% of the mean size, and at most 0.39 eV). Harder searches on other potentials found a form over 0.05 eV lower, in the bulk or at the boundary, in none of 40 random cases, and on the faces in 1 of 40.", "lab_check": "This sort missed its lab check, of segregation energies in metals. Differences between guests' enthalpies in one metal were off by 0.43 eV, or 139% of their measured size. The median of three of our higher-energy boundaries stood for a polycrystal. Ours is the lowest site's energy at 0 K, while a measurement is made hot, and averages over many sites.", "clean_boundary": {"method": "r²SCAN", "crystal": "fcc", "sigma": 5, "disorientation_deg": 36.87, "energy_J_m2": 1.457, "excess_volume_A": 0.38, "work_of_separation_J_m2": 4.15, "roomiest_hole_radius_A": 2.2, "roomiest_hole_radius_in_the_bulk_A": 1.9, "repeat_in_coincidence_cells": 1, "found_by": "A search of 1,798 trials on interatomic potentials, ranked by the learned PET-MAD, varied the grains' slide, the boundary's number of atoms and its repeat, at the crystal's composition. r²SCAN relaxed the lowest candidates, and this is the lowest of those that ended soundly, or the simplest that ties with it."}, "in_the_perfect_crystal": [{"form": "in place of Rh", "r²SCAN": {"site_without_the_guest": {"neighbours": "12 Rh at a mean 2.69 Å", "Voronoi_volume_A3": 13.7}, "guest_to_neighbours_A": {"Rh": [2.73, 2.73, 2.73, 2.73, 2.73, 2.73, 2.73, 2.73, 2.73, 2.73, 2.73, 2.73]}, "guest_Voronoi_volume_A3": 14.4, "largest_move_of_the_host_A": 0.04, "guest_Bader_charge_e": 0.06}}], "at_the_boundary": [{"form": "in place of Rh, on the plane (the roomiest site)", "such_places_per_nm2": 6.19, "r²SCAN": {"site_without_the_guest": {"neighbours": "12 Rh at a mean 2.81 Å", "Voronoi_volume_A3": 16.2}, "guest_to_neighbours_A": {"Rh": [2.82, 2.82, 2.83, 2.83, 2.83, 2.83, 2.83, 2.85, 2.85, 2.86, 2.88, 2.89]}, "guest_Voronoi_volume_A3": 16.9, "largest_move_of_the_host_A": 0.07, "guest_Bader_charge_e": 0.07, "segregation_energy_eV": -0.81}}, {"form": "in place of Rh, 1.8 Å from the plane", "such_places_per_nm2": 6.19, "r²SCAN": {"site_without_the_guest": {"neighbours": "11 Rh at a mean 2.71 Å", "Voronoi_volume_A3": 15.0}, "guest_to_neighbours_A": {"Rh": [2.69, 2.69, 2.69, 2.79, 2.79, 2.79, 2.8, 2.81, 2.87, 2.87, 2.94]}, "guest_Voronoi_volume_A3": 16.4, "largest_move_of_the_host_A": 0.15, "guest_Bader_charge_e": 0.09, "segregation_energy_eV": -0.47}}, {"form": "in place of Rh, 1.9 Å from the plane", "such_places_per_nm2": 6.19, "r²SCAN": {"site_without_the_guest": {"neighbours": "11 Rh at a mean 2.70 Å", "Voronoi_volume_A3": 15.0}, "guest_to_neighbours_A": {"Rh": [2.7, 2.7, 2.7, 2.78, 2.78, 2.78, 2.8, 2.8, 2.86, 2.86, 2.92]}, "guest_Voronoi_volume_A3": 16.3, "largest_move_of_the_host_A": 0.13, "guest_Bader_charge_e": 0.08, "segregation_energy_eV": -0.44}}, {"form": "in place of Rh, 3.7 Å from the plane", "such_places_per_nm2": 6.19, "r²SCAN": {"site_without_the_guest": {"neighbours": "12 Rh at a mean 2.69 Å", "Voronoi_volume_A3": 13.7}, "guest_to_neighbours_A": {"Rh": [2.63, 2.7, 2.7, 2.71, 2.71, 2.71, 2.72, 2.73, 2.76, 2.77, 2.79, 2.79]}, "guest_Voronoi_volume_A3": 14.3, "largest_move_of_the_host_A": 0.06, "guest_Bader_charge_e": 0.06, "segregation_energy_eV": -0.11}}, {"form": "in place of Rh, 3.6 Å from the plane", "such_places_per_nm2": 6.19, "r²SCAN": {"site_without_the_guest": {"neighbours": "12 Rh at a mean 2.68 Å", "Voronoi_volume_A3": 13.7}, "guest_to_neighbours_A": {"Rh": [2.63, 2.7, 2.7, 2.71, 2.72, 2.72, 2.72, 2.74, 2.76, 2.76, 2.8, 2.8]}, "guest_Voronoi_volume_A3": 14.3, "largest_move_of_the_host_A": 0.07, "guest_Bader_charge_e": 0.06, "segregation_energy_eV": -0.1}}, {"form": "in place of Rh, 2.8 Å from the plane", "such_places_per_nm2": 6.19, "r²SCAN": {"site_without_the_guest": {"neighbours": "12 Rh at a mean 2.69 Å", "Voronoi_volume_A3": 13.8}, "guest_to_neighbours_A": {"Rh": [2.66, 2.66, 2.71, 2.73, 2.73, 2.73, 2.73, 2.76, 2.77, 2.77, 2.77, 2.92]}, "guest_Voronoi_volume_A3": 14.6, "largest_move_of_the_host_A": 0.11, "guest_Bader_charge_e": 0.06, "segregation_energy_eV": -0.09}}, {"form": "in place of Rh, 2.7 Å from the plane (the tightest site)", "such_places_per_nm2": 6.19, "r²SCAN": {"site_without_the_guest": {"neighbours": "12 Rh at a mean 2.69 Å", "Voronoi_volume_A3": 13.7}, "guest_to_neighbours_A": {"Rh": [2.66, 2.66, 2.71, 2.73, 2.73, 2.73, 2.73, 2.76, 2.77, 2.77, 2.77, 2.91]}, "guest_Voronoi_volume_A3": 14.6, "largest_move_of_the_host_A": 0.12, "guest_Bader_charge_e": 0.06, "segregation_energy_eV": -0.06}}], "lowest_form": {"segregation_energy_eV": {"r²SCAN": -0.81, "PBEsol": -0.79, "RPBE": -0.78}, "agreement": "The methods agree on the sign. In r²SCAN, PBEsol and RPBE the boundary binds the guest. They span 0.03 eV, or 4% of the largest."}, "cohesion": {"method": "The cell is parted at the weakest cut that was found for the clean boundary (others may be as weak) by 13 Å of vacuum, with a dipole correction, and relaxed. The change in the work of separation is the guest's energy on the faces less that in its lowest form at the boundary (Rice and Wang's measure), so a positive one strengthens it and a negative one embrittles it. This is ideal brittle parting, with no plasticity, and it matters only as far as the guest gathers there. r²SCAN relaxed 3 of the potential's forms on the faces.", "lab_check": "This sort passed its lab check, of the sign of a guest's effect on cohesion in metals. Most of those measurements are loose, and the size of the change is unchecked.", "doubts": ["Some of these results are doubtful; see the notes after them."], "with_the_guest_in_its_lowest_form_on_or_just_under_either_face": {"form": "in place of Rh, 0.3 Å beyond the outermost plane of a face", "r²SCAN": {"site_without_the_guest": {"neighbours": "6 Rh at a mean 2.62 Å"}, "guest_to_neighbours_A": {"Rh": [2.77, 2.77, 2.8, 2.8, 2.83, 2.85]}, "largest_move_of_the_host_A": 0.05, "guest_Bader_charge_e": 0.09, "change_in_work_function_eV": -0.05, "segregation_energy_eV": -1.69}, "change_in_work_of_separation_eV_per_guest": {"r²SCAN": -0.88, "PBEsol": -0.94, "RPBE": -0.89}, "at_this_coverage": {"r²SCAN": {"J_m2": -0.17, "percent_of_the_clean_work": -4.2}}, "agreement": "The methods agree on the sign. In r²SCAN, PBEsol and RPBE it lowers the work of separation of the boundary. They span 0.06 eV, or 6% of the largest."}, "with_the_guest_left_where_that_cut_finds_it": "the same form", "notes_on_the_results": {"doubts": ["In r²SCAN, on the faces, the cell without the guest is magnetic, which may be an artefact."]}}, "structure": {"about": "The lowest form at the boundary, relaxed in r²SCAN, in Å, from the guest outwards. The boundary is normal to z.", "cell": [[9.502, -4.249, 0.0], [0.0, 8.498, 0.0], [0.0, 0.0, 26.248]], "atoms": "Ag 0.00 0.00 0.00; Rh 1.93 -0.83 -1.89; Rh -1.93 -0.83 -1.89; Rh 1.94 1.69 1.19; Rh -1.94 1.69 1.19; Rh -1.93 -0.86 1.89; Rh 1.93 -0.86 1.89; Rh 0.00 -2.57 -1.19; Rh 1.94 1.73 -1.18; Rh -1.94 1.73 -1.18; Rh 0.00 -2.61 1.19; Rh 0.00 0.87 2.75; Rh 0.00 0.91 -2.74; Rh -3.80 0.00 0.01; Rh 3.80 0.00 0.01; Rh 0.00 3.38 1.83; Rh 0.00 3.41 -1.83; Rh 0.00 -1.63 -3.61; Rh 0.00 -1.67 3.61; Rh 1.91 -4.24 0.00; Rh -1.91 4.26 0.00; Rh 3.80 -2.54 -1.18; Rh -3.81 -2.54 -1.18; Rh 1.90 -3.37 -2.74; Rh -1.90 -3.37 -2.74; Rh 3.80 -2.58 1.19; Rh 1.90 -3.41 2.74; Rh 3.81 0.84 2.75; Rh -3.81 0.84 2.75; Rh 3.81 0.88 -2.75; Rh -3.81 0.88 -2.75; Rh 1.90 0.05 -4.43; Rh -1.90 0.05 -4.43; Rh -1.90 0.01 4.43; Rh 1.90 0.01 4.43; Rh 1.90 2.57 3.63; Rh -1.90 2.57 3.63; Rh 1.90 2.61 -3.63; Rh -1.90 2.61 -3.63; Rh -3.81 3.40 1.84; Rh -3.81 3.44 -1.84; Rh 3.80 -1.64 -3.63; Rh -3.80 -1.64 -3.63; Rh 3.80 -1.68 3.63; Rh -3.80 -1.68 3.63; Rh 0.00 1.71 5.30; Rh 0.00 1.75 -5.30; Rh -1.90 5.09 2.74; Rh 0.00 -4.20 -4.42; Rh 0.00 -4.25 4.42; Rh 1.90 -2.50 -5.29; Rh -1.90 -2.50 -5.29; Rh 1.90 -2.55 5.29; Rh -1.90 -2.55 5.29; Rh 0.00 -0.80 -6.17; Rh 0.00 -0.85 6.17; Rh 3.81 -5.06 -1.84; Rh 3.81 -5.10 1.84; Rh 3.80 1.71 5.29; Rh -3.80 1.71 5.29; Rh 3.80 1.75 -5.29; Rh -3.80 1.75 -5.29; Rh -3.80 5.92 1.19; Rh 3.80 -4.20 -4.43; Rh 3.80 -4.25 4.43; Rh -3.80 4.25 4.43; Rh -3.80 4.29 -4.43; Rh 1.90 0.84 6.96; Rh -1.90 0.84 6.96; Rh 1.90 0.89 -6.96; Rh -1.90 0.89 -6.96; Rh 3.80 -0.80 -6.18; Rh -3.80 -0.80 -6.18; Rh 3.80 -0.85 6.18; Rh -3.80 -0.85 6.18; Rh -1.90 3.40 6.18; Rh -1.90 3.45 -6.18; Rh 0.00 -3.36 -6.96; Rh 0.00 -3.41 6.96; Rh 1.90 -5.05 -6.18; Rh 1.90 -5.10 6.18; Rh 1.90 -1.67 -7.84; Rh -1.90 -1.67 -7.84; Rh 0.00 2.53 7.84; Rh 1.90 -1.72 7.84; Rh -1.90 -1.72 7.84; Rh 0.00 2.58 -7.84; Rh 3.80 -3.36 -6.96; Rh 3.80 -3.41 6.96; Rh 0.00 0.04 -8.71; Rh 0.00 -0.02 8.71; Rh -3.80 2.53 7.84; Rh 3.80 2.53 7.84; Rh -3.80 2.58 -7.84; Rh -3.80 5.09 6.96; Rh -3.80 5.14 -6.96; Rh 3.80 0.04 -8.71; Rh -3.80 0.04 -8.71; Rh 3.80 -0.01 8.71; Rh -3.80 -0.01 8.71; Rh 0.00 -2.53 -9.51; Rh -1.90 1.67 9.51; Rh 1.90 1.67 9.51; Rh 1.90 1.73 -9.51; Rh -1.90 1.72 -9.51; Rh 0.00 -2.58 9.51; Rh 1.90 -4.21 -8.71; Rh -1.90 4.24 8.71; Rh 1.90 -4.26 8.71; Rh -1.90 4.29 -8.71; Rh 3.80 -5.91 -7.84; Rh 3.80 -2.52 -9.51; Rh -3.80 -2.52 -9.51; Rh 3.80 -2.58 9.51; Rh 1.90 -0.80 -10.39; Rh -1.90 -0.80 -10.39; Rh -1.90 -0.85 10.39; Rh 1.90 -0.85 10.39; Rh 0.00 3.39 10.39; Rh 0.00 3.45 -10.39; Rh 0.00 0.84 11.30; Rh 0.00 0.90 -11.29; Rh -3.80 3.39 10.39; Rh -3.80 3.45 -10.39; Rh -3.80 5.92 9.51; Rh 1.90 -3.35 -11.29; Rh -1.90 -3.35 -11.29; Rh 3.80 0.84 11.30; Rh -3.80 0.84 11.30; Rh 1.90 -3.40 11.30; Rh 3.80 0.90 -11.29; Rh -3.80 0.90 -11.29; Rh 0.00 -1.62 -11.94; Rh 0.00 -1.69 11.94; Rh 3.80 -5.05 -10.39; Rh 3.80 -5.10 10.39; Rh 1.90 2.56 11.94; Rh -1.90 2.56 11.94; Rh 1.90 2.63 -11.94; Rh -1.90 2.63 -11.94; Rh -1.90 5.09 11.30; Rh 3.80 -1.62 -11.94; Rh -3.80 -1.62 -11.94; Rh 3.80 -1.69 11.94; Rh -3.80 -1.69 11.94; Rh 1.90 0.04 -13.12; Rh -1.90 0.04 -13.12; Rh 0.00 -4.21 -13.12; Rh 3.80 -4.21 -13.12; Rh -3.80 4.29 -13.12"}, "run_times": ["relaxations with the learned potential PET-MAD, which propose the guest's sites, 3 runs (108 to 150 atoms): 97 to 275 s each on 16 vCPUs (AMD EPYC, Intel Xeon).", "r²SCAN relaxation, 4 runs (108 to 109 atoms): 100 to 658 s each on 8 vCPUs (AMD EPYC).", "r²SCAN single point, with a search for lower electronic states, in the DFT code, 11 runs (108 to 150 atoms): 33 to 304 s each on one H200.", "PBEsol stresses of the perfect crystal, for its lattice, in the DFT code (1 atoms): 6 s on 16 vCPUs (AMD EPYC).", "PBEsol single point, with a search for lower electronic states, in the DFT code, 2 runs (108 atoms): 144 to 359 s each on 8 vCPUs (AMD EPYC).", "RPBE stresses of the perfect crystal, for its lattice, in the DFT code (1 atoms): 5 s on 16 vCPUs (AMD EPYC).", "RPBE single point, with a search for lower electronic states, in the DFT code, 2 runs (108 atoms): 247 to 429 s each on 8 vCPUs (AMD EPYC).", "r²SCAN relaxation, 6 runs (150 atoms): 11 to 41 s each on one H200.", "r²SCAN relaxation, 7 runs (150 atoms): 207 to 312 s each on 16 vCPUs (AMD EPYC).", "r²SCAN single point, with a search for lower electronic states, in the DFT code, 2 runs (150 atoms): 65 to 241 s each on one H100.", "PBEsol single point, with a search for lower electronic states, in the DFT code (150 atoms): 29 s on one H100.", "PBEsol single point, with a search for lower electronic states, in the DFT code (150 atoms): 1,067 s on 16 vCPUs (Intel Xeon).", "RPBE single point, with a search for lower electronic states, in the DFT code, 3 runs (150 atoms): 33 to 38 s each on one H200.", "RPBE single point, with a search for lower electronic states, in the DFT code (150 atoms): 758 s on 16 vCPUs (AMD EPYC).", "r²SCAN relaxation (151 atoms): 36 s on one H100.", "PBEsol single point, with a search for lower electronic states, in the DFT code, 2 runs (150 atoms): 37 to 38 s each on one H200."]}